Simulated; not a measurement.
{"series": "Diffusion of Cl along the Σ3 (110) twist boundary of metals", "what_changes": "the host", "about": "These values are gathered from the members' own records, and the series may have further members that aren't given here. A pair of members is compared in the methods that have both. The methods disagree on it if two put it in opposite orders, each by more than any stated margin, and it's otherwise too close to tell if one is within that margin. Signs are counted likewise. A percentage is null where the mean size is within the margin. Agreement between methods doesn't show that they're right.", "quantities": [{"quantity": "activation energy in the easiest direction, in eV", "methods_and_checks": ["r²SCAN forms and saddles in the DFT code, from a learned potential's search, with the other methods as single points on those structures, scaled to their own lattices. They're at 0 K, with one defect in a small periodic cell. Each activation energy counts from the lowest state in its own cell, so a boundary that binds the mover can have a higher one than the crystal and still carry more. H, B, C, N and O were made to travel only as interstitials. This sort missed its lab check, of activation energies in metals. Differences between guests in one metal were off by 0.41 eV, or 148% of their measured size. Differences between metals' self-diffusion were off by 0.50 eV, or 54% of their measured size. Most guests' measurements are of the triple product, which includes segregation, and were compared with the route's top over the guest in the perfect crystal. The median of three of our higher-energy boundaries stood for a polycrystal. Each was taken in its easiest direction, though a real polycrystal needs the harder ones too."], "members": [{"member": "Mo (bcc)", "note": "For Cl as an interstitial, or on a site beside an interstitial Mo atom, at the boundary: at its highest point along [1-12] the two sides have sheared by 0.4 Å, which one defect couldn't do to a wide boundary, so that barrier may depend on the cell's width.", "r²SCAN": 2.57, "PBEsol": 2.67, "RPBE": 2.56}, {"member": "W (bcc)", "r²SCAN": 3.44, "PBEsol": 3.5, "RPBE": 3.36}], "agreement": {"margin": 0.05, "all methods": {"on_each_member's_sign": {"agree": 2, "disagree": 0}, "on_each_pair's_order": {"agree": 1, "disagree": 0}}, "PBEsol against r²SCAN": {"on_each_member's_sign": {"agree": 2, "disagree": 0}, "on_each_pair's_order": {"agree": 1, "disagree": 0}, "mean_difference": 0.08, "mean_absolute_difference_as_percent_of_the_mean_size": 2.7, "mean_absolute_difference_in_changes_between_members_as_percent_of_their_mean_size": 4.6}, "RPBE against r²SCAN": {"on_each_member's_sign": {"agree": 2, "disagree": 0}, "on_each_pair's_order": {"agree": 1, "disagree": 0}, "mean_difference": -0.045, "mean_absolute_difference_as_percent_of_the_mean_size": 1.5, "mean_absolute_difference_in_changes_between_members_as_percent_of_their_mean_size": 8.0}}}, {"quantity": "segregation energy of the lowest state, in eV (negative where it's bound)", "methods_and_checks": ["r²SCAN forms and saddles in the DFT code, from a learned potential's search, with the other methods as single points on those structures, scaled to their own lattices. They're at 0 K, with one defect in a small periodic cell. Each activation energy counts from the lowest state in its own cell, so a boundary that binds the mover can have a higher one than the crystal and still carry more. H, B, C, N and O were made to travel only as interstitials. This sort missed its lab check, of activation energies in metals. Differences between guests in one metal were off by 0.41 eV, or 148% of their measured size. Differences between metals' self-diffusion were off by 0.50 eV, or 54% of their measured size. Most guests' measurements are of the triple product, which includes segregation, and were compared with the route's top over the guest in the perfect crystal. The median of three of our higher-energy boundaries stood for a polycrystal. Each was taken in its easiest direction, though a real polycrystal needs the harder ones too."], "members": [{"member": "Mo (bcc)", "note": "For Cl as an interstitial, or on a site beside an interstitial Mo atom, at the boundary: at its highest point along [1-12] the two sides have sheared by 0.4 Å, which one defect couldn't do to a wide boundary, so that barrier may depend on the cell's width.", "r²SCAN": -0.61, "PBEsol": -0.5, "RPBE": -0.53}, {"member": "W (bcc)", "r²SCAN": -0.78, "PBEsol": -0.62, "RPBE": -0.68}], "agreement": {"margin": 0.05, "all methods": {"on_each_member's_sign": {"agree": 2, "disagree": 0}, "on_each_pair's_order": {"agree": 1, "disagree": 0}}, "PBEsol against r²SCAN": {"on_each_member's_sign": {"agree": 2, "disagree": 0}, "on_each_pair's_order": {"agree": 1, "disagree": 0}, "mean_difference": 0.135, "mean_absolute_difference_as_percent_of_the_mean_size": 19.4, "mean_absolute_difference_in_changes_between_members_as_percent_of_their_mean_size": 29.4}, "RPBE against r²SCAN": {"on_each_member's_sign": {"agree": 2, "disagree": 0}, "on_each_pair's_order": {"agree": 1, "disagree": 0}, "mean_difference": 0.09, "mean_absolute_difference_as_percent_of_the_mean_size": 12.9, "mean_absolute_difference_in_changes_between_members_as_percent_of_their_mean_size": 11.8}}}, {"quantity": "activation energy in the easiest direction less the perfect crystal's, in eV", "methods_and_checks": ["r²SCAN forms and saddles in the DFT code, from a learned potential's search, with the other methods as single points on those structures, scaled to their own lattices. They're at 0 K, with one defect in a small periodic cell. Each activation energy counts from the lowest state in its own cell, so a boundary that binds the mover can have a higher one than the crystal and still carry more. H, B, C, N and O were made to travel only as interstitials. This sort missed its lab check, of activation energies in metals. Differences between guests in one metal were off by 0.41 eV, or 148% of their measured size. Differences between metals' self-diffusion were off by 0.50 eV, or 54% of their measured size. Most guests' measurements are of the triple product, which includes segregation, and were compared with the route's top over the guest in the perfect crystal. The median of three of our higher-energy boundaries stood for a polycrystal. Each was taken in its easiest direction, though a real polycrystal needs the harder ones too."], "members": [{"member": "Mo (bcc)", "note": "For Cl as an interstitial, or on a site beside an interstitial Mo atom, at the boundary: at its highest point along [1-12] the two sides have sheared by 0.4 Å, which one defect couldn't do to a wide boundary, so that barrier may depend on the cell's width.", "r²SCAN": -0.49, "PBEsol": -0.5, "RPBE": -0.43}, {"member": "W (bcc)", "r²SCAN": -0.54, "PBEsol": -0.53, "RPBE": -0.51}], "agreement": {"margin": 0.05, "all methods": {"on_each_member's_sign": {"agree": 2, "disagree": 0}, "on_each_pair's_order": {"agree": 0, "disagree": 0, "too_close_to_tell": 1}}, "PBEsol against r²SCAN": {"on_each_member's_sign": {"agree": 2, "disagree": 0}, "on_each_pair's_order": {"agree": 0, "disagree": 0, "too_close_to_tell": 1}, "mean_difference": 0.0, "mean_absolute_difference_as_percent_of_the_mean_size": 1.9, "mean_absolute_difference_in_changes_between_members_as_percent_of_their_mean_size": 40.0}, "RPBE against r²SCAN": {"on_each_member's_sign": {"agree": 2, "disagree": 0}, "on_each_pair's_order": {"agree": 0, "disagree": 0, "too_close_to_tell": 1}, "mean_difference": 0.045, "mean_absolute_difference_as_percent_of_the_mean_size": 8.7, "mean_absolute_difference_in_changes_between_members_as_percent_of_their_mean_size": 60.0}}}, {"quantity": "activation energy of that mover's dilute flux in the easiest direction less the perfect crystal's, in eV (with the segregation energy counted)", "methods_and_checks": ["r²SCAN forms and saddles in the DFT code, from a learned potential's search, with the other methods as single points on those structures, scaled to their own lattices. They're at 0 K, with one defect in a small periodic cell. Each activation energy counts from the lowest state in its own cell, so a boundary that binds the mover can have a higher one than the crystal and still carry more. H, B, C, N and O were made to travel only as interstitials. This sort missed its lab check, of activation energies in metals. Differences between guests in one metal were off by 0.41 eV, or 148% of their measured size. Differences between metals' self-diffusion were off by 0.50 eV, or 54% of their measured size. Most guests' measurements are of the triple product, which includes segregation, and were compared with the route's top over the guest in the perfect crystal. The median of three of our higher-energy boundaries stood for a polycrystal. Each was taken in its easiest direction, though a real polycrystal needs the harder ones too."], "members": [{"member": "Mo (bcc)", "note": "For Cl as an interstitial, or on a site beside an interstitial Mo atom, at the boundary: at its highest point along [1-12] the two sides have sheared by 0.4 Å, which one defect couldn't do to a wide boundary, so that barrier may depend on the cell's width.", "r²SCAN": -1.11, "PBEsol": -1.0, "RPBE": -0.96}, {"member": "W (bcc)", "r²SCAN": -1.32, "PBEsol": -1.15, "RPBE": -1.19}], "agreement": {"margin": 0.05, "all methods": {"on_each_member's_sign": {"agree": 2, "disagree": 0}, "on_each_pair's_order": {"agree": 1, "disagree": 0}}, "PBEsol against r²SCAN": {"on_each_member's_sign": {"agree": 2, "disagree": 0}, "on_each_pair's_order": {"agree": 1, "disagree": 0}, "mean_difference": 0.14, "mean_absolute_difference_as_percent_of_the_mean_size": 11.5, "mean_absolute_difference_in_changes_between_members_as_percent_of_their_mean_size": 28.6}, "RPBE against r²SCAN": {"on_each_member's_sign": {"agree": 2, "disagree": 0}, "on_each_pair's_order": {"agree": 1, "disagree": 0}, "mean_difference": 0.14, "mean_absolute_difference_as_percent_of_the_mean_size": 11.5, "mean_absolute_difference_in_changes_between_members_as_percent_of_their_mean_size": 9.5}}}]}